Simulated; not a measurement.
{"material": "P-6m2 NbN(10-10) on P2₁/m HfSe₃(001)", "family": "metals on semiconductors and insulators", "design": {"substrate": "HfSe3", "film": "NbN P-6m2", "fit": 1}, "method": "One abrupt interface between two stoichiometric slabs in vacuum, at 0 K, with the film strained to the substrate. Indices are on the axes of each space group's standard setting. Each crystal was relaxed beforehand in r²SCAN+rVV10 in VASP. The learned potential PET-MAD ranked its faces and endings, and with D3 chose the arrangement, and but for magnetic metals and some other magnets set the film's thinning and inner displacements and each slab's far face, which DFT holds as they are. r²SCAN+rVV10 in our DFT code (PAW, 480 eV, dipole correction) relaxed up to 6 Å on each side of the interface, and the same atoms of each slab alone, for up to three pairs of endings. The values are those of the pair with the highest work of separation less the cost of its two cuts, which is the potential's less what the bare slabs gain in DFT. Band edges are those of the unstrained bulk crystals in HSE06, plus any spin–orbit shift from r²SCAN in VASP, lined up by the atoms' potentials in each slab's middle, and followed to the interface along any field there.", "check_against_measurements": {"summary": "The barriers were compared with published measurements on 249 pairs, whatever face was measured and with a pair's two barriers related by its measured gap, and were 0.45 eV off for electrons and 0.53 for holes (root mean square), with the largest misses on wide gaps. Their differences between two substrates under one metal beat predicting none, though for electrons only narrowly without the gaps of over 5 eV, but those between two metals on one substrate didn't: they were 0.44 eV off against 0.38, though 70% of those measured at 0.2 eV or more had the right sign. The works were compared with those of 62 pairs, mostly from liquid drops on ceramics or glass and then raised by 28% (the median by which the solid metals' calculated surface energies exceed their liquids' measured surface tensions), and were 0.76 J/m² too high on average, most of all on nitrides, SiC and diamond, and their differences were worse than predicting none (1.04 against 0.54 J/m²). The dipole is unchecked. Where two metals' barriers were calculated to differ by 0.65 eV or more, the measured difference was typically a third of that, so a ranking of metals is the calculation's, and may not hold in real contacts. The 25 electron barriers that were calculated at 0.6 eV or less, with 1.5 eV or more for holes, were 0.5 eV too low on average. About a fifth of the library was added after this comparison: most of its magnets, ordered alloys and semimetals, every crystal of over 24 atoms, and those with Pr, Nd or a noble gas. Eleven electron barriers with those metals, seven of them Cr's, were then 0.77 eV off, or 0.43 without Cr on BN, which was 2.2 eV too low. Three more were stopped unfinished.", "properties": {"electron barrier": {"bar": "missed, with an error in a change of substrate of 0.63 eV, against a bar of 0.40 and 1.31 for predicting no change", "least_change_taken_as_resolved": "0.65 eV"}, "hole barrier": {"bar": "missed, with an error in a change of substrate of 0.80 eV, against a bar of 0.40 and 1.71 for predicting no change", "least_change_taken_as_resolved": "0.8 eV"}}, "failed": {"a barrier's change between two metals on one substrate": "an error of 0.44 eV, against a bar of 0.40 and 0.38 for predicting no change", "work of separation": "an error in a change of 1.04 J/m², against a bar of 0.45 and 0.54 for predicting no change"}}, "warnings": ["Nothing tests how far the two crystals would react in time, or whether this interface could be grown. Other faces, endings or oxygen contents can give very different values."], "caution": "Some of these results are doubtful; see the notes after them.", "substrate": {"formula": "HfSe3", "space_group": "P2_1/m", "lattice_lengths_A": [5.377, 3.723, 9.495], "face": "(001)", "cells_in_the_ending": 1, "outer_planes_before_relaxing": "Se₂, Hf at 1.6 Å, Se at 2.6 Å", "on_the_relaxed_bare_face": "each element's outermost atom lies at a depth of 0.0 Å for Se and 1.6 Å for Hf", "hse06_gap_eV": 0.83, "r2scan_rvv10_gap_without_spin_orbit_coupling_eV": 0.45, "spin_orbit_coupling_included": true, "bare_ionisation_energy_eV": 5.62, "bare_electron_affinity_eV": 4.79}, "film": {"formula": "NbN", "space_group": "P-6m2", "lattice_lengths_A": [2.948, 2.948, 2.873], "face": "(10-10)", "cells_in_the_ending": 1, "outer_planes_before_relaxing": "N, Nb at 0.9 Å, N at 2.6 Å", "on_the_relaxed_bare_face": "each element's outermost atom lies at a depth of 0.0 Å for N and 0.6 Å for Nb", "note": "The lattice lengths are the unstrained crystal's, and the bare levels the strained film's.", "bare_work_function_eV": 5.41}, "fit": "9 cells of NbN(10-10) on 4 of HfSe₃(001), with [1-21-9] along [1-20], in 80.1 Å² and 186 atoms; the film is strained by +4.2% and +0.8% in the plane and −1.3% along its normal", "values": {"electron_barrier_eV": 0.41, "hole_barrier_eV": 0.42, "work_of_separation_J_per_m2": 0.38, "shortest_distance_across_A": 3.25, "interface_dipole_eV": 0.21}, "standard_errors": {}, "definitions": {"electron_barrier_eV": "The substrate's conduction edge less the Fermi level.", "hole_barrier_eV": "The Fermi level less the substrate's valence edge.", "work_of_separation_J_per_m2": "The energy to part the interface into two relaxed slabs, with the film still strained.", "shortest_distance_across_A": "The shortest distance between an atom of the substrate and one of the film.", "interface_dipole_eV": "How far joining raises the film's levels against the substrate's, from where a common vacuum level puts them."}, "search": ["the learned potential PET-MAD, with D3's dispersion, relaxed 32 placings, and has a work of separation of 0.49 J/m² for this one", "HfSe₃ ends, before relaxing and in one cell of its face, in Se₂, Hf at 1.6 Å, Se at 2.6 Å", "NbN ends, before relaxing and in one cell of its face, in N, Nb at 0.9 Å, N at 2.6 Å"], "other_endings": [], "bonding": "shortest distance across 3.25 Å (N–Se, the film's atom first); contacts within 1.17 times their covalent radii and 0.7 Å of both atoms' shortest: none", "structure": {"cell_A": [[7.446, 5.377, 0.0], [-7.446, 5.377, 0.0], [0.0, 0.0, 51.84]], "symbols": "Se Se Hf Se Se Hf Se Se Se Se Hf Se Se Hf Se Se Se Se Hf Se Se Hf Se Se Se Se Hf Se Se Hf Se Se Se Se Hf Se Se Hf Se Se Se Se Hf Se Se Hf Se Se Se Se Hf Se Se Hf Se Se Se Se Hf Se Se Hf Se Se Se Se Hf Se Se Hf Se Se Se Se Hf Se Se Hf Se Se Se Se Hf Se Se Hf Se Se Se Se Hf Se Se Hf Se Se Nb N Nb N Nb N Nb N Nb N Nb N Nb N Nb N Nb N Nb N Nb N Nb N Nb N Nb N Nb N Nb N Nb N Nb N Nb N Nb N Nb N Nb N Nb N Nb N Nb N Nb N Nb N Nb N Nb N Nb N Nb N Nb N Nb N Nb N Nb N Nb N Nb N Nb N Nb N Nb N Nb N Nb N Nb N Nb N Nb N", "substrate_atoms": 96, "positions_from_the_learned_potential_A": [[4.66, 5.16, 6.62], [-2.8, 7.52, 6.64], [-0.93, 6.34, 8.24], [-0.93, 9.03, 9.23], [-2.79, 6.33, 10.21], [4.65, 3.65, 11.2], [-0.93, 7.83, 12.79], [6.52, 4.82, 12.83], [-2.79, 6.39, 16.04], [4.65, 3.38, 16.07], [-0.93, 7.56, 17.67], [6.52, 4.88, 18.65], [-2.79, 7.56, 19.63], [4.65, 4.88, 20.61], [-0.93, 9.06, 22.21], [-0.93, 6.05, 22.24], [-2.79, 7.62, 25.45], [4.65, 4.61, 25.48], [-0.93, 8.79, 27.08], [-0.93, 6.11, 28.04], [4.66, 3.42, 29.06], [-2.79, 6.1, 29.99], [6.39, 4.93, 31.7], [-0.86, 7.19, 31.73], [0.93, 5.16, 6.62], [0.92, 2.14, 6.64], [-4.66, 6.34, 8.24], [2.79, 3.65, 9.23], [0.93, 0.96, 10.21], [0.93, 3.65, 11.2], [2.79, 2.45, 12.79], [2.79, 4.82, 12.83], [0.93, 1.01, 16.04], [0.93, 3.38, 16.07], [2.79, 2.18, 17.67], [2.79, 4.88, 18.65], [0.93, 2.18, 19.63], [0.93, 4.88, 20.61], [2.79, 3.68, 22.21], [-4.65, 6.05, 22.24], [0.93, 2.24, 25.45], [0.93, 4.61, 25.48], [2.79, 3.42, 27.08], [-4.66, 6.1, 28.05], [0.93, 3.41, 29.04], [0.95, 0.71, 30.02], [2.64, 4.92, 31.63], [-4.55, 7.33, 31.55], [-6.51, 5.16, 6.62], [0.92, 7.52, 6.64], [2.79, 6.34, 8.24], [-4.65, 3.65, 9.23], [0.93, 6.33, 10.21], [0.93, 9.02, 11.2], [2.79, 7.83, 12.79], [-4.65, 4.82, 12.83], [0.93, 6.39, 16.04], [0.93, 8.75, 16.07], [2.79, 7.56, 17.67], [-4.65, 4.88, 18.65], [0.93, 7.56, 19.63], [-6.52, 4.88, 20.61], [-4.65, 3.68, 22.21], [2.79, 6.05, 22.24], [0.93, 7.62, 25.45], [0.93, 9.99, 25.48], [-4.65, 3.42, 27.08], [2.8, 6.11, 28.07], [0.93, 8.79, 29.08], [0.92, 6.12, 30.02], [-4.72, 4.99, 31.71], [2.92, 7.25, 31.74], [-2.79, 5.16, 6.62], [-2.8, 2.14, 6.64], [-0.93, 0.96, 8.24], [-0.93, 3.65, 9.23], [4.65, 6.33, 10.21], [-2.79, 3.65, 11.2], [-0.93, 2.45, 12.79], [-0.93, 4.82, 12.83], [4.65, 6.39, 16.04], [-2.79, 3.38, 16.07], [-0.93, 2.18, 17.67], [-0.93, 4.88, 18.65], [-2.79, 2.18, 19.63], [-2.79, 4.88, 20.61], [-0.93, 3.68, 22.21], [6.52, 6.05, 22.24], [-2.79, 2.24, 25.45], [-2.79, 4.61, 25.48], [-0.93, 3.42, 27.08], [-0.93, 0.73, 28.07], [-2.8, 3.41, 29.06], [4.65, 6.11, 30.05], [-1.02, 4.86, 31.52], [-0.76, 1.88, 31.69], [-4.94, 5.78, 45.22], [-7.01, 5.48, 44.47], [1.26, 1.3, 42.78], [-0.81, 1.0, 41.93], [-4.94, 5.78, 40.25], [-7.01, 5.48, 39.41], [1.27, 1.3, 37.72], [-0.8, 1.0, 36.89], [0.03, 2.2, 35.15], [-7.0, 5.47, 34.56], [-2.46, 3.99, 45.22], [-4.53, 3.69, 44.47], [-3.7, 4.88, 42.78], [-5.77, 4.58, 41.93], [-2.46, 3.99, 40.25], [-4.53, 3.69, 39.41], [-3.7, 4.88, 37.72], [-5.77, 4.58, 36.9], [-4.93, 5.77, 35.15], [-4.53, 3.68, 34.58], [0.02, 2.2, 45.22], [-2.05, 1.9, 44.47], [-1.22, 3.09, 42.78], [-3.29, 2.79, 41.93], [0.02, 2.19, 40.25], [-2.04, 1.89, 39.41], [-1.21, 3.09, 37.72], [-3.28, 2.79, 36.9], [-2.46, 3.99, 35.16], [-2.06, 1.9, 34.57], [0.85, 8.77, 45.22], [-1.22, 8.47, 44.47], [-0.39, 9.66, 42.78], [4.98, 3.99, 41.93], [0.85, 8.77, 40.25], [-1.22, 8.47, 39.41], [-0.39, 9.66, 37.72], [4.99, 3.98, 36.9], [5.82, 5.18, 35.15], [-1.22, 8.48, 34.58], [3.33, 6.98, 45.22], [1.26, 6.67, 44.47], [2.09, 7.87, 42.78], [0.02, 7.57, 41.93], [3.33, 6.97, 40.25], [1.27, 6.67, 39.41], [2.1, 7.86, 37.72], [0.03, 7.57, 36.9], [0.85, 8.77, 35.17], [1.26, 6.67, 34.56], [5.81, 5.19, 45.22], [3.74, 4.88, 44.47], [4.57, 6.08, 42.78], [2.5, 5.78, 41.93], [5.81, 5.18, 40.25], [3.75, 4.88, 39.41], [4.58, 6.08, 37.72], [2.51, 5.78, 36.89], [3.33, 6.98, 35.14], [3.76, 4.87, 34.57], [-0.81, 6.38, 45.22], [-2.88, 6.08, 44.47], [-2.05, 7.27, 42.78], [-4.12, 6.97, 41.93], [-0.81, 6.38, 40.25], [-2.87, 6.08, 39.41], [-2.04, 7.27, 37.72], [-4.11, 6.97, 36.89], [-3.29, 8.17, 35.16], [-2.87, 6.07, 34.55], [1.68, 4.59, 45.22], [-0.39, 4.29, 44.47], [0.43, 5.48, 42.78], [-1.63, 5.18, 41.93], [1.68, 4.58, 40.25], [-0.39, 4.28, 39.41], [0.44, 5.48, 37.72], [-1.63, 5.18, 36.89], [-0.81, 6.38, 35.15], [-0.38, 4.28, 34.56], [-3.29, 8.17, 45.22], [2.09, 2.49, 44.47], [2.91, 3.69, 42.78], [0.85, 3.39, 41.93], [-3.29, 8.17, 40.25], [2.09, 2.49, 39.41], [2.92, 3.69, 37.72], [0.85, 3.39, 36.9], [1.67, 4.59, 35.15], [2.08, 2.5, 34.56]], "relaxed_positions_A": [[4.66, 5.16, 6.62], [-2.8, 7.52, 6.64], [-0.93, 6.34, 8.24], [-0.93, 9.03, 9.23], [-2.79, 6.33, 10.21], [4.65, 3.65, 11.2], [-0.93, 7.83, 12.79], [6.52, 4.82, 12.83], [-2.79, 6.39, 16.04], [4.65, 3.38, 16.07], [-0.93, 7.56, 17.67], [6.52, 4.88, 18.65], [-2.79, 7.56, 19.63], [4.65, 4.88, 20.61], [-0.93, 9.06, 22.21], [-0.93, 6.05, 22.24], [-2.79, 7.62, 25.45], [4.65, 4.61, 25.48], [-0.93, 8.79, 27.08], [-0.93, 6.11, 28.03], [4.66, 3.42, 29.05], [-2.79, 6.1, 29.99], [6.43, 4.93, 31.67], [-0.89, 7.25, 31.64], [0.93, 5.16, 6.62], [0.92, 2.14, 6.64], [-4.66, 6.34, 8.24], [2.79, 3.65, 9.23], [0.93, 0.96, 10.21], [0.93, 3.65, 11.2], [2.79, 2.45, 12.79], [2.79, 4.82, 12.83], [0.93, 1.01, 16.04], [0.93, 3.38, 16.07], [2.79, 2.18, 17.67], [2.79, 4.88, 18.65], [0.93, 2.18, 19.63], [0.93, 4.88, 20.61], [2.79, 3.68, 22.21], [-4.65, 6.05, 22.24], [0.93, 2.24, 25.45], [0.93, 4.61, 25.48], [2.79, 3.42, 27.08], [-4.66, 6.1, 28.03], [0.93, 3.41, 29.04], [0.94, 0.72, 30.01], [2.69, 4.91, 31.6], [-4.58, 7.3, 31.56], [-6.51, 5.16, 6.62], [0.92, 7.52, 6.64], [2.79, 6.34, 8.24], [-4.65, 3.65, 9.23], [0.93, 6.33, 10.21], [0.93, 9.02, 11.2], [2.79, 7.83, 12.79], [-4.65, 4.82, 12.83], [0.93, 6.39, 16.04], [0.93, 8.75, 16.07], [2.79, 7.56, 17.67], [-4.65, 4.88, 18.65], [0.93, 7.56, 19.63], [-6.52, 4.88, 20.61], [-4.65, 3.68, 22.21], [2.79, 6.05, 22.24], [0.93, 7.62, 25.45], [0.93, 9.99, 25.48], [-4.65, 3.42, 27.08], [2.8, 6.11, 28.05], [0.93, 8.79, 29.05], [0.92, 6.11, 30.0], [-4.69, 4.94, 31.63], [2.87, 7.26, 31.69], [-2.79, 5.16, 6.62], [-2.8, 2.14, 6.64], [-0.93, 0.96, 8.24], [-0.93, 3.65, 9.23], [4.65, 6.33, 10.21], [-2.79, 3.65, 11.2], [-0.93, 2.45, 12.79], [-0.93, 4.82, 12.83], [4.65, 6.39, 16.04], [-2.79, 3.38, 16.07], [-0.93, 2.18, 17.67], [-0.93, 4.88, 18.65], [-2.79, 2.18, 19.63], [-2.79, 4.88, 20.61], [-0.93, 3.68, 22.21], [6.52, 6.05, 22.24], [-2.79, 2.24, 25.45], [-2.79, 4.61, 25.48], [-0.93, 3.42, 27.08], [-0.93, 0.73, 28.06], [-2.8, 3.41, 29.05], [4.65, 6.11, 30.03], [-0.99, 4.89, 31.54], [-0.82, 1.91, 31.64], [-4.94, 5.78, 45.28], [-7.01, 5.48, 44.53], [1.26, 1.3, 42.83], [-0.81, 1.0, 41.99], [-4.94, 5.78, 40.31], [-7.01, 5.48, 39.47], [1.26, 1.3, 37.79], [-0.8, 1.0, 36.97], [0.03, 2.2, 35.21], [-6.99, 5.47, 34.66], [-2.46, 3.99, 45.28], [-4.53, 3.69, 44.53], [-3.7, 4.88, 42.83], [-5.77, 4.59, 41.99], [-2.46, 3.99, 40.31], [-4.52, 3.69, 39.47], [-3.7, 4.88, 37.79], [-5.77, 4.58, 36.98], [-4.94, 5.77, 35.22], [-4.52, 3.68, 34.7], [0.02, 2.2, 45.28], [-2.05, 1.9, 44.53], [-1.22, 3.09, 42.83], [-3.29, 2.79, 41.99], [0.02, 2.19, 40.31], [-2.04, 1.9, 39.47], [-1.22, 3.09, 37.79], [-3.28, 2.79, 36.98], [-2.46, 3.99, 35.23], [-2.06, 1.91, 34.67], [0.85, 8.77, 45.28], [-1.22, 8.47, 44.53], [-0.39, 9.66, 42.83], [4.99, 3.99, 41.99], [0.85, 8.77, 40.31], [-1.22, 8.47, 39.47], [-0.39, 9.66, 37.79], [4.99, 3.99, 36.98], [5.81, 5.17, 35.21], [-1.22, 8.48, 34.69], [3.33, 6.98, 45.28], [1.26, 6.68, 44.53], [2.09, 7.87, 42.83], [0.02, 7.57, 41.99], [3.33, 6.97, 40.31], [1.27, 6.67, 39.47], [2.09, 7.87, 37.79], [0.03, 7.57, 36.98], [0.85, 8.77, 35.24], [1.25, 6.68, 34.66], [5.81, 5.19, 45.28], [3.74, 4.88, 44.53], [4.57, 6.08, 42.83], [2.5, 5.78, 41.99], [5.81, 5.18, 40.31], [3.75, 4.88, 39.47], [4.58, 6.08, 37.79], [2.51, 5.78, 36.97], [3.33, 6.98, 35.21], [3.77, 4.87, 34.67], [-0.81, 6.38, 45.28], [-2.87, 6.08, 44.53], [-2.05, 7.27, 42.83], [-4.12, 6.98, 41.99], [-0.81, 6.38, 40.31], [-2.87, 6.08, 39.47], [-2.04, 7.27, 37.79], [-4.11, 6.97, 36.97], [-3.28, 8.17, 35.23], [-2.87, 6.08, 34.65], [1.68, 4.59, 45.28], [-0.39, 4.29, 44.53], [0.43, 5.48, 42.83], [-1.63, 5.18, 41.99], [1.68, 4.58, 40.31], [-0.39, 4.28, 39.47], [0.44, 5.48, 37.79], [-1.63, 5.18, 36.97], [-0.8, 6.38, 35.22], [-0.38, 4.28, 34.68], [-3.29, 8.17, 45.28], [2.09, 2.49, 44.53], [2.92, 3.69, 42.83], [0.85, 3.39, 41.99], [-3.29, 8.17, 40.31], [2.09, 2.49, 39.47], [2.92, 3.69, 37.79], [0.85, 3.39, 36.98], [1.68, 4.58, 35.22], [2.08, 2.5, 34.68]], "largest_force_eV_per_A": 0.047}, "notes_on_the_results": {"known_limit": "Against measurements of liquid metals on crystals with a gap, this method's works of separation did worse than predicting no change. They are those of ideal, clean faces, and can be many times the measured ones, above all on diamond, SiC and nitrides. "}, "run_times": ["structure search with the learned potential PET-MAD and D3 (186 atoms): 212 s on 16 vCPUs (Intel Xeon).", "r²SCAN+rVV10 potentials and edges of a bulk crystal in our DFT code (8 atoms): 6 s on 16 vCPUs (AMD EPYC).", "HSE06 band edges of a bulk crystal in our DFT code (8 atoms): 15 s on 16 vCPUs (AMD EPYC).", "r²SCAN+rVV10 relaxation of a slab in our DFT code, 3 runs (90 to 186 atoms): 115 to 601 s each on 16 vCPUs (Intel Xeon).", "r²SCAN+rVV10 single point of a slab in our DFT code (186 atoms): 332 s on 60 vCPUs (AMD EPYC).", "r²SCAN+rVV10 single point of a slab in our DFT code, 2 runs (90 to 96 atoms): 60 to 255 s each on 16 vCPUs (AMD EPYC, Intel Xeon)."]}